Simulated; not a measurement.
{"formula": "Ba6Ag3Ge5", "space_group": "Cm", "property": "orbital make-up of the electronic states", "method": {"name": "r²SCAN, with Löwdin's projections of the states", "program": "our DFT code", "known_error": "In our tests on 61 crystals, our DFT code and VASP agreed within 0.05 eV on a centre and 1 point on a share nine times in ten, but another choice of orbitals often changes a share by 10 to 60% of itself, and typically moves a centre by 0.1 eV, or by 0.3 for an early metal's d and 0.7 for a metal's p."}, "notes": ["Our DFT code projects the states on free atoms' orbitals, made orthogonal by Löwdin's method, and our own script averages over energy, so counts and shares are approximate.", "A shell's centre is the mean energy of the middle 80% of its filled states, over all its element's atoms, and its marks are the means around their 10% and 90% points. Its count includes its share of the bonds, so a formally empty shell has one too.", "Energies are from the Fermi level, and states are counted down to −12 eV, or −17 for Ba 5p, Ge 4s and Ge 4p. A shell may have gaps between its marks, so its centre is a mean and needn't be a level. Weight in a distant band can pull a mark far out, and the centre too.", "Densities of states are of both spins, and are converged to about 5%, except beside narrow peaks and in dips. Those at the Fermi level are averaged over about 0.1 eV, so beside a steep edge they take in its tail.", "The rest of the states lies in shells that aren't named, such as most elements' outer s, or in no orbital, as between the atoms. Most metals' empty p shells aren't projected on, so their neighbours' counts and shares take in part of that weight.", "The empty d shell of Ba is projected on for the shares, and not for the counts.", "The d shell of Ba is wide enough to take in part of the neighbours' states, so its weight at the Fermi level can be too high.", "These states are calculated without spin–orbit coupling, which would split Ba 5p."], "structure": {"cell": {"a": 11.871, "b": 4.97, "c": 15.715, "beta": 111.6}, "sites": [["Ba", "2a", 0, 0, 0], ["Ba", "2a", 0.0625, 0, 0.539], ["Ba", "2a", 0.1524, 0, 0.3055], ["Ba", "2a", 0.2069, 0, 0.8478], ["Ba", "2a", 0.3529, 0, 0.1534], ["Ba", "2a", 0.8554, 0, 0.6957], ["Ag", "2a", 0.3725, 0, 0.5277], ["Ag", "2a", 0.7258, 0, 0.4646], ["Ag", "2a", 0.8643, 0, 0.3126], ["Ge", "2a", 0.4658, 0, 0.3858], ["Ge", "2a", 0.5054, 0, 0.8489], ["Ge", "2a", 0.5582, 0, 0.7027], ["Ge", "2a", 0.6497, 0, 0.1463], ["Ge", "2a", 0.7012, 0, 0.9983]], "relaxed_in": "r²SCAN", "starting_structure": "a guess, made by putting other elements into another crystal's structure, and relaxing or resizing it with learned potentials"}, "values": {"filled_shells": {"Ba 5p": {"electrons_per_atom": 6.0, "centre_eV": -13.9, "lower_mark_eV": -14.2, "upper_mark_eV": -13.5}, "Ag 4d": {"electrons_per_atom": 9.9, "centre_eV": -4.74, "lower_mark_eV": -5.2, "upper_mark_eV": -4.2}, "Ge 4s": {"electrons_per_atom": 1.7, "centre_eV": -7.85, "lower_mark_eV": -9.6, "upper_mark_eV": -4.7}, "Ge 4p": {"electrons_per_atom": 3.7, "centre_eV": -1.66, "lower_mark_eV": -5.5, "upper_mark_eV": -0.5}}, "states_at_the_fermi_level_per_eV_per_atom": 0.29, "mean_states_per_eV_per_atom_in_ranges_from_the_fermi_level": {"−1.5 to 0 eV": 0.62, "−0.3 to 0 eV": 0.29, "0 to 0.3 eV": 0.35, "0 to 1.5 eV": 0.55}, "shares_at_the_fermi_level_percent": {"Ba 5d": 42, "Ge 4p": 36, "Ag 4d": 3, "Ge 4s": 2, "the rest": 18}, "states_at_the_fermi_level_per_eV_per_atom_of_its_element": {"Ba 5d": 0.28, "Ag 4d": 0.035, "Ge 4s": 0.012, "Ge 4p": 0.29}}, "ground_state": {"method": "r²SCAN", "program": "our DFT code", "energy_above_hull_meV_per_atom": 27, "magnetic_order": "none"}, "notes_on_the_results": {"notes": ["Within 1.5 eV of the Fermi level the density of states, per eV and atom and averaged over about 0.1 eV, is highest (0.85) at +1.00 eV. Within 1.5 eV of the Fermi level it is lowest (0.26) at −0.05 eV."]}, "run_times": {"this_property": ["Our DFT code, r²SCAN single point with density of states, 2 runs (14 atoms, 8×8×8 k-mesh, 15×15×15 k-mesh for the density of states): 8.7 to 11 min each on 16 vCPUs (AMD EPYC).", "Of these, the runs added for the analysis of the shells (methods run: r²SCAN) used 2.3 vCPU-hours.", "Of these, the runs added for the analysis of the Fermi level (methods run: r²SCAN) used 3.0 vCPU-hours.", "A calculation may also rest on runs that weren't added for it."]}}